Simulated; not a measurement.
{"material": "P2/c Lu₂WO₆(001) on Fm-3m PbSe(110)", "family": "junctions of semiconductors and insulators", "design": {"substrate": "PbSe", "film": "Lu2WO6", "fit": 1}, "method": "One abrupt interface between two stoichiometric slabs in vacuum, at 0 K, with the film strained to the substrate. Indices are on the axes of each space group's standard setting. Each crystal was relaxed beforehand in r²SCAN+rVV10 in VASP. The learned potential PET-MAD ranked its faces and endings, and with D3 chose the arrangement, and but for magnetic metals and some other magnets set the film's thinning and inner displacements and each slab's far face, which DFT holds as they are. r²SCAN+rVV10 in our DFT code (PAW, 480 eV, dipole correction) relaxed up to 6 Å on each side of the interface, and the same atoms of each slab alone, for up to three pairs of endings. The values are those of the pair with the highest work of separation less the cost of its two cuts, which is the potential's less what the bare slabs gain in DFT. That pair's bare film is then compared, by its shape, with a table, made once beforehand, of the substrates that this library's calculations relaxed for the same cut of its face. Here the most like of them lies clearly above the lowest in a cell that tiles this one, of those with no more paired anions. So the film is also started from that lowest slab, strained to fit, and relaxed and run in the same way as the search's. It ends 0.15 J/m² lower, so the work of separation, the film's bare levels and the dipole are that film's. The field that carries the film's band edges to the interface in the joined cell is still fitted with the search's own film. Band edges are those of the unstrained bulk crystals in HSE06, plus any spin–orbit shift, lined up by the atoms' potentials in each slab's middle, and followed to the interface along any field there. The spin–orbit shifts of PbSe are HSE06's own, on that build. They're how far the whole zone's edges move, against the mean potential, when the coupling is turned on. The spin–orbit shifts of Lu₂WO₆ are from r²SCAN in VASP.", "check_against_measurements": {"summary": "The valence offsets were compared with published measurements on 103 pairs, whatever face was measured, and the conduction offsets on 40, many of them derived from measured gaps. They were 0.91 and 0.93 eV off (root mean square). Half of the valence offsets were within 0.38 eV, but 19 missed by over 1 eV, and the worst by 3.9 eV. Sorted afterwards, those with a face that is said to be made neutral by a partly filled plane, or with a warning of a field, did no better than predicting no change, and those with a gap of over 6 eV were about 1.2 eV off. The work and the dipole are unchecked. About a fifth of the library was added after this comparison: most of its magnets, ordered alloys and semimetals, every crystal of over 24 atoms, and those with Pr, Nd or a noble gas.", "properties": {"valence offset": {"bar": "missed, with a mean error in a change of 0.92 eV, against a bar of 0.35 and 1.76 for predicting no change", "least_change_taken_as_resolved": "0.95 eV"}, "conduction offset": {"bar": "missed, with a mean error in a change of 0.70 eV, against a bar of 0.35 and 1.42 for predicting no change", "least_change_taken_as_resolved": "0.95 eV"}}}, "known_limit": "Where our DFT code holds a lanthanide's 4f shell in the core, it uses pslibrary's PAW files with an added f projector. That projector was set by agreement with VASP, so a repeat in VASP isn't wholly independent. Our DFT code often warns that a k-mesh, which is shifted off Γ, lacks the crystal's symmetry. For 107 bulk crystals with that warning, the HSE06 gaps were within 0.1 eV of VASP's. Its effect on the slabs is untested.", "warnings": ["The 4f electrons of Lu are held in the core, as for a trivalent atom, by pslibrary's PAW files with an added f projector that was set by agreement with VASP.", "Only those faces of Lu₂WO₆ that have small cells were tried, so it may have one of lower energy.", "Nothing tests how far the two crystals would react in time, or whether this interface could be grown. Other faces, endings or oxygen contents can give very different values."], "caution": "Some of these results are doubtful; see the notes after them.", "substrate": {"formula": "PbSe", "space_group": "Fm-3m", "lattice_lengths_A": [6.145, 6.145, 6.145], "face": "(110)", "cells_in_the_ending": 1, "outer_planes_before_relaxing": "PbSe, PbSe at 2.2 Å", "on_the_relaxed_bare_face": "each element's outermost atom lies at a depth of 0.0 Å for Se and 0.0 Å for Pb", "hse06_gap_eV": 0.15, "r2scan_rvv10_gap_without_spin_orbit_coupling_eV": 0.57, "spin_orbit_coupling_included": true, "bare_ionisation_energy_eV": 4.62, "bare_electron_affinity_eV": 4.47}, "film": {"formula": "Lu2WO6", "space_group": "P2/c", "lattice_lengths_A": null, "face": "(001)", "cells_in_the_ending": 1, "outer_planes_before_relaxing": "LuO₂, WO₂ at 0.6 Å, Lu₂O₂ at 2.0 Å, O₂ at 2.4 Å", "on_the_relaxed_bare_face": "each element's outermost atom lies at a depth of 0.0 Å for O, 1.2 Å for Lu and 1.6 Å for W", "note": "The lattice lengths are the unstrained crystal's, and the bare levels the strained film's.", "hse06_gap_eV": 4.74, "r2scan_rvv10_gap_without_spin_orbit_coupling_eV": 3.73, "spin_orbit_coupling_included": true, "bare_ionisation_energy_eV": 7.74, "bare_electron_affinity_eV": 3.0}, "fit": null, "values": {"valence_offset_eV": -3.33, "conduction_offset_eV": 1.25, "work_of_separation_J_per_m2": 0.68, "shortest_distance_across_A": 2.25, "interface_dipole_eV": -0.21, "alignment": "straddling (type I), with the lower conduction edge in PbSe and the higher valence edge in PbSe"}, "standard_errors": {"valence_offset_eV": 0.12, "conduction_offset_eV": 0.12, "work_of_separation_J_per_m2": 0.05, "shortest_distance_across_A": 0.11, "interface_dipole_eV": 0.03}, "definitions": {"valence_offset_eV": "The film's valence edge less the substrate's.", "conduction_offset_eV": "The film's conduction edge less the substrate's.", "work_of_separation_J_per_m2": "The energy to part the interface into two relaxed slabs, with the film still strained.", "shortest_distance_across_A": "The shortest distance between an atom of the substrate and one of the film.", "interface_dipole_eV": "How far joining raises the film's levels against the substrate's, from where a common vacuum level puts them.", "standard_errors": "Rough allowances for tied endings or joined cells, a field in a slab, charge in r²SCAN's bands or a semimetal's gap on the k-mesh. They aren't statistical, and leave out the method's own error."}, "search": ["the learned potential PET-MAD, with D3's dispersion, relaxed 32 placings of 2 pairs of endings, and has a work of separation of 0.83 J/m² for this one, against its own bare slabs", "PbSe ends, before relaxing and in one cell of its face, in PbSe, PbSe at 2.2 Å", "Lu₂WO₆ ends, before relaxing and in one cell of its face, in LuO₂, WO₂ at 0.6 Å, Lu₂O₂ at 2.0 Å, O₂ at 2.4 Å"], "other_endings": ["with Lu₂WO₆ ending in O, LuO at 1.3 Å, WO₂ at 1.7 Å, Lu₂O₂ at 3.1 Å (the cut goes through a plane of LuO₂, and leaves it partly filled, with O), the search's own cells rank 0.00 J/m² behind in the same DFT, and that pair was taken no further", "another pair of endings ties with the first, in this ranking or in the potential's alone, so its values could have come first"], "bonding": "shortest distance across 2.25 Å (O–Pb, the film's atom first); contacts within 1.17 times their covalent radii and 0.7 Å of both atoms' shortest: O–Pb 2.5 per nm² at 2.25–2.30 Å, W–Se 1.2 per nm² at 2.63 Å, Lu–Se 2.5 per nm² at 2.76–3.22 Å, Lu–Pb 1.2 per nm² at 3.28 Å", "structure": {"cell_A": [[4.345, 6.145, 0.0], [-8.69, 6.145, 0.0], [0.0, 0.0, 57.6]], "symbols": "Pb Se Pb Se Pb Se Pb Se Pb Se Pb Se Pb Se Pb Se Pb Se Pb Se Pb Se Pb Se Pb Se Pb Se Pb Se Pb Se Pb Se Pb Se Pb Se Pb Se Pb Se Pb Se Pb Se Pb Se Pb Se Pb Se Pb Se Pb Se Pb Se Pb Se Pb Se Pb Se Pb Se O O Lu O W O O O Lu Lu O O W O O Lu O O O O Lu O W O O O Lu Lu O O W O O Lu O O O O Lu O W O O O Lu Lu O O W O O Lu O O O O Lu O W O O O Lu Lu O O W O O Lu O O O O Lu O W O O O Lu Lu O O W O O Lu O O O O Lu O W O O O Lu Lu O O W O O Lu O O O O Lu O W O O O Lu Lu O O W O O Lu O O O O Lu O W O O O Lu Lu O O W O O Lu O O", "substrate_atoms": 66, "positions_from_the_learned_potential_A": [[-4.34, 6.34, 6.88], [-4.35, 9.13, 6.84], [-2.18, 9.23, 8.79], [-2.17, 6.14, 8.81], [-4.34, 6.17, 11.19], [-4.34, 9.18, 11.2], [-2.17, 9.22, 13.28], [-2.17, 6.14, 13.28], [-4.35, 6.14, 15.45], [-4.35, 9.22, 15.45], [-2.17, 9.22, 17.62], [-2.17, 6.14, 17.62], [-4.35, 6.14, 19.79], [-4.35, 9.22, 19.79], [-2.17, 9.22, 21.97], [-2.17, 6.14, 21.97], [-4.46, 6.14, 24.19], [-4.47, 9.24, 24.18], [-2.24, 9.29, 26.38], [-2.22, 6.11, 26.3], [-4.53, 5.38, 29.16], [-4.28, 9.69, 28.34], [0.0, 0.2, 6.88], [-0.0, 2.99, 6.84], [2.17, 3.08, 8.79], [-6.52, 6.14, 8.81], [0.0, 0.03, 11.19], [0.0, 3.04, 11.2], [2.17, 3.07, 13.28], [-6.52, 6.14, 13.28], [0.0, 0.0, 15.45], [0.0, 3.07, 15.45], [2.17, 3.07, 17.62], [-6.52, 6.14, 17.62], [0.0, 0.0, 19.79], [0.0, 3.07, 19.79], [2.17, 3.07, 21.97], [-6.52, 6.14, 21.97], [-8.62, 6.2, 24.23], [0.05, 3.07, 24.08], [-6.39, 9.21, 26.41], [-6.41, 6.16, 26.35], [-0.23, 0.43, 28.64], [-0.68, 3.33, 28.86], [0.0, 6.34, 6.88], [-0.0, 9.13, 6.84], [-2.18, 3.08, 8.79], [2.17, 6.14, 8.81], [0.0, 6.17, 11.19], [0.0, 9.18, 11.2], [-2.17, 3.07, 13.28], [2.17, 6.14, 13.28], [0.0, 6.14, 15.45], [-4.35, 3.07, 15.45], [-2.17, 3.07, 17.62], [2.17, 6.14, 17.62], [0.0, 6.14, 19.79], [-4.35, 3.07, 19.79], [-2.17, 3.07, 21.97], [2.17, 6.14, 21.97], [-0.05, 6.14, 24.1], [-0.0, 9.22, 24.03], [-2.26, 3.09, 26.32], [2.12, 6.13, 26.34], [-0.18, 5.94, 28.12], [0.01, 8.96, 28.25], [-0.27, 5.6, 50.55], [-3.69, 3.26, 50.65], [1.68, 5.2, 50.41], [2.59, 7.28, 50.37], [0.01, 1.73, 50.0], [1.01, 3.0, 50.76], [-5.36, 10.85, 48.92], [-0.94, 3.04, 48.79], [-1.1, 5.37, 48.69], [1.23, 8.19, 48.78], [1.08, 5.81, 48.37], [-7.72, 7.43, 48.43], [2.52, 5.28, 47.15], [1.9, 3.54, 47.18], [2.53, 7.29, 47.09], [-0.04, 2.44, 46.79], [-0.0, 8.4, 46.76], [-0.66, 4.54, 46.5], [1.92, 5.46, 45.39], [-7.4, 7.66, 45.25], [1.24, 7.58, 45.13], [-1.27, 2.64, 44.86], [-1.26, 4.69, 44.77], [-0.7, 6.45, 44.78], [0.21, 8.73, 43.57], [0.12, 4.21, 43.51], [2.41, 4.6, 43.31], [-0.0, 1.7, 43.31], [2.04, 6.88, 43.11], [-2.22, 5.32, 43.05], [1.11, 8.06, 41.86], [-0.32, 6.9, 41.86], [-1.33, 2.59, 41.77], [-0.77, 4.73, 41.49], [-8.07, 6.73, 41.38], [1.47, 4.76, 41.23], [1.43, 7.58, 40.09], [-2.07, 5.61, 39.94], [-0.68, 1.47, 39.83], [-0.12, 3.61, 39.56], [1.79, 4.28, 39.46], [3.22, 5.44, 39.46], [-7.92, 7.03, 38.27], [0.86, 5.46, 38.21], [0.49, 7.74, 38.01], [-1.45, 4.49, 38.01], [-1.57, 1.99, 37.81], [-6.0, 9.75, 37.75], [-0.19, 1.5, 36.55], [3.6, 5.89, 36.54], [-0.18, 3.55, 36.46], [1.65, 4.77, 36.19], [-2.74, 4.68, 36.07], [0.97, 6.88, 35.93], [-0.78, 1.66, 34.79], [-5.77, 10.15, 34.55], [-1.41, 3.76, 34.53], [0.36, 5.06, 34.23], [0.37, 7.08, 34.19], [-3.38, 2.67, 34.14], [-2.31, 5.02, 32.91], [1.78, 6.59, 32.91], [-0.39, 0.81, 32.58], [1.63, 4.25, 32.56], [-0.53, 3.1, 32.45], [-0.56, 7.71, 32.37], [-1.53, 4.38, 31.28], [-2.94, 3.19, 31.16], [0.19, 5.19, 31.14], [0.97, 7.24, 30.87], [-6.49, 9.12, 30.74], [2.99, 6.71, 30.59], [-4.62, 8.67, 50.55], [-8.03, 6.34, 50.65], [-2.66, 8.27, 50.41], [-1.76, 10.35, 50.37], [-4.33, 4.8, 50.0], [-3.33, 6.07, 50.76], [-1.02, 7.78, 48.92], [-5.29, 6.11, 48.79], [-5.45, 8.45, 48.69], [-3.11, 11.26, 48.78], [-3.27, 8.88, 48.37], [-3.37, 4.36, 48.43], [-1.82, 8.35, 47.15], [-2.45, 6.62, 47.18], [-1.82, 10.36, 47.09], [-4.39, 5.51, 46.79], [-4.35, 11.48, 46.76], [-5.01, 7.61, 46.5], [-2.43, 8.53, 45.39], [-3.05, 4.59, 45.25], [-3.1, 10.65, 45.13], [-5.62, 5.72, 44.86], [-5.6, 7.77, 44.77], [-5.04, 9.53, 44.78], [-4.14, 11.81, 43.57], [-4.22, 7.28, 43.51], [-1.94, 7.68, 43.31], [-4.35, 4.77, 43.31], [-2.31, 9.95, 43.11], [-6.56, 8.39, 43.05], [-3.23, 11.13, 41.86], [-4.66, 9.97, 41.86], [-5.67, 5.67, 41.77], [-5.12, 7.8, 41.49], [-3.73, 3.66, 41.38], [-2.88, 7.83, 41.23], [-2.91, 10.65, 40.09], [-6.41, 8.69, 39.94], [-5.02, 4.54, 39.83], [-4.47, 6.68, 39.56], [-2.56, 7.36, 39.46], [-1.13, 8.52, 39.46], [-3.58, 3.96, 38.27], [-3.48, 8.53, 38.21], [-3.86, 10.81, 38.01], [-5.79, 7.57, 38.01], [-5.91, 5.06, 37.81], [-1.65, 6.68, 37.75], [-4.54, 4.57, 36.55], [-0.75, 8.96, 36.54], [-4.52, 6.63, 36.46], [-2.69, 7.84, 36.19], [-7.09, 7.75, 36.07], [-3.38, 9.96, 35.93], [-5.14, 4.72, 34.8], [-1.44, 7.03, 34.58], [-5.76, 6.81, 34.59], [-4.0, 8.12, 34.25], [-3.96, 10.16, 34.18], [-7.71, 5.75, 34.1], [-6.76, 8.11, 33.04], [-2.56, 9.59, 32.93], [-4.69, 3.91, 32.64], [-2.74, 7.21, 32.64], [-4.94, 6.22, 32.57], [-4.83, 10.78, 32.36], [-5.92, 7.6, 31.48], [-7.18, 6.42, 30.87], [-4.12, 8.09, 31.12], [-3.33, 10.18, 30.89], [-2.32, 5.83, 30.5], [-5.6, 4.17, 30.72]], "relaxed_positions_A": [[-4.34, 6.34, 6.88], [-4.35, 9.13, 6.84], [-2.18, 9.23, 8.79], [-2.17, 6.14, 8.81], [-4.34, 6.17, 11.19], [-4.34, 9.18, 11.2], [-2.17, 9.22, 13.28], [-2.17, 6.14, 13.28], [-4.35, 6.14, 15.45], [-4.35, 9.22, 15.45], [-2.17, 9.22, 17.62], [-2.17, 6.14, 17.62], [-4.35, 6.14, 19.79], [-4.35, 9.22, 19.79], [-2.17, 9.22, 21.97], [-2.17, 6.14, 21.97], [-4.43, 6.12, 24.16], [-4.45, 9.22, 24.2], [-2.25, 9.27, 26.38], [-2.24, 6.1, 26.33], [-4.54, 5.35, 29.11], [-4.28, 9.73, 28.37], [0.0, 0.2, 6.88], [-0.0, 2.99, 6.84], [2.17, 3.08, 8.79], [-6.52, 6.14, 8.81], [0.0, 0.03, 11.19], [0.0, 3.04, 11.2], [2.17, 3.07, 13.28], [-6.52, 6.14, 13.28], [0.0, 0.0, 15.45], [0.0, 3.07, 15.45], [2.17, 3.07, 17.62], [-6.52, 6.14, 17.62], [0.0, 0.0, 19.79], [0.0, 3.07, 19.79], [2.17, 3.07, 21.97], [-6.52, 6.14, 21.97], [-8.62, 6.18, 24.18], [0.06, 3.06, 24.12], [-6.39, 9.16, 26.36], [-6.38, 6.15, 26.36], [-0.22, 0.41, 28.61], [-0.75, 3.34, 28.93], [0.0, 6.34, 6.88], [-0.0, 9.13, 6.84], [-2.18, 3.08, 8.79], [2.17, 6.14, 8.81], [0.0, 6.17, 11.19], [0.0, 9.18, 11.2], [-2.17, 3.07, 13.28], [2.17, 6.14, 13.28], [0.0, 6.14, 15.45], [-4.35, 3.07, 15.45], [-2.17, 3.07, 17.62], [2.17, 6.14, 17.62], [0.0, 6.14, 19.79], [-4.35, 3.07, 19.79], [-2.17, 3.07, 21.97], [2.17, 6.14, 21.97], [-0.05, 6.12, 24.07], [-0.01, 9.21, 24.08], [-2.3, 3.06, 26.26], [2.13, 6.11, 26.31], [-0.14, 5.94, 28.07], [0.0, 8.91, 28.28], [-0.27, 5.61, 50.5], [-3.68, 3.28, 50.59], [1.69, 5.21, 50.36], [2.59, 7.29, 50.32], [0.02, 1.74, 49.95], [1.02, 3.01, 50.7], [-5.36, 10.86, 48.87], [-0.93, 3.05, 48.74], [-1.1, 5.38, 48.63], [1.24, 8.2, 48.73], [1.09, 5.82, 48.32], [-7.71, 7.44, 48.37], [2.53, 5.29, 47.1], [1.91, 3.55, 47.13], [2.54, 7.3, 47.04], [-0.04, 2.45, 46.74], [0.0, 8.42, 46.7], [-0.66, 4.55, 46.45], [1.93, 5.47, 45.34], [-7.39, 7.67, 45.2], [1.25, 7.59, 45.08], [-1.27, 2.65, 44.81], [-1.25, 4.71, 44.71], [-0.69, 6.46, 44.72], [0.21, 8.74, 43.51], [0.13, 4.22, 43.46], [2.41, 4.61, 43.25], [0.0, 1.71, 43.26], [2.04, 6.89, 43.05], [-2.21, 5.33, 43.0], [1.12, 8.07, 41.81], [-0.31, 6.91, 41.81], [-1.32, 2.6, 41.71], [-0.76, 4.74, 41.44], [-8.07, 6.74, 41.32], [1.47, 4.77, 41.17], [1.44, 7.59, 40.04], [-2.06, 5.63, 39.89], [-0.67, 1.48, 39.78], [-0.12, 3.62, 39.5], [1.79, 4.29, 39.4], [3.22, 5.46, 39.41], [-7.92, 7.04, 38.22], [0.87, 5.47, 38.16], [0.49, 7.75, 37.96], [-1.44, 4.51, 37.95], [-1.56, 2.0, 37.75], [-5.99, 9.76, 37.69], [-0.19, 1.51, 36.5], [3.6, 5.9, 36.49], [-0.17, 3.56, 36.4], [1.66, 4.78, 36.13], [-2.74, 4.69, 36.01], [0.98, 6.89, 35.87], [-0.77, 1.67, 34.75], [-5.77, 10.17, 34.52], [-1.4, 3.77, 34.47], [0.38, 5.06, 34.2], [0.36, 7.09, 34.12], [-3.36, 2.67, 34.1], [-2.36, 5.0, 32.92], [1.8, 6.59, 32.88], [-0.38, 0.81, 32.55], [1.64, 4.25, 32.54], [-0.53, 3.11, 32.46], [-0.54, 7.69, 32.37], [-1.51, 4.37, 31.23], [-2.95, 3.18, 31.18], [0.2, 5.21, 31.16], [1.0, 7.25, 30.86], [-6.53, 9.11, 30.73], [2.99, 6.72, 30.6], [-4.61, 8.68, 50.5], [-8.03, 6.35, 50.59], [-2.66, 8.28, 50.36], [-1.75, 10.36, 50.32], [-4.33, 4.81, 49.95], [-3.33, 6.08, 50.7], [-1.01, 7.79, 48.87], [-5.28, 6.12, 48.74], [-5.44, 8.46, 48.63], [-3.11, 11.27, 48.73], [-3.26, 8.89, 48.32], [-3.37, 4.37, 48.37], [-1.82, 8.36, 47.1], [-2.44, 6.63, 47.13], [-1.81, 10.38, 47.04], [-4.38, 5.52, 46.74], [-4.34, 11.49, 46.7], [-5.0, 7.62, 46.45], [-2.42, 8.54, 45.34], [-3.05, 4.6, 45.2], [-3.1, 10.66, 45.08], [-5.61, 5.73, 44.81], [-5.6, 7.78, 44.71], [-5.04, 9.54, 44.72], [-4.13, 11.82, 43.51], [-4.22, 7.29, 43.46], [-1.93, 7.69, 43.25], [-4.34, 4.79, 43.26], [-2.3, 9.96, 43.05], [-6.56, 8.4, 43.0], [-3.23, 11.14, 41.81], [-4.66, 9.98, 41.81], [-5.67, 5.68, 41.71], [-5.11, 7.81, 41.44], [-3.72, 3.67, 41.32], [-2.87, 7.84, 41.17], [-2.91, 10.66, 40.04], [-6.41, 8.7, 39.89], [-5.02, 4.55, 39.78], [-4.46, 6.69, 39.5], [-2.55, 7.37, 39.4], [-1.12, 8.53, 39.41], [-3.57, 3.97, 38.22], [-3.48, 8.54, 38.16], [-3.85, 10.82, 37.96], [-5.79, 7.58, 37.95], [-5.91, 5.08, 37.75], [-1.65, 6.69, 37.69], [-4.53, 4.58, 36.5], [-0.74, 8.97, 36.49], [-4.52, 6.64, 36.4], [-2.69, 7.85, 36.13], [-7.08, 7.76, 36.01], [-3.37, 9.97, 35.87], [-5.14, 4.73, 34.76], [-1.45, 7.04, 34.56], [-5.75, 6.82, 34.54], [-3.99, 8.12, 34.22], [-3.95, 10.15, 34.12], [-7.69, 5.75, 34.06], [-6.72, 8.12, 33.03], [-2.53, 9.59, 32.9], [-4.64, 3.93, 32.61], [-2.73, 7.17, 32.61], [-4.94, 6.21, 32.55], [-4.82, 10.79, 32.35], [-5.91, 7.6, 31.45], [-7.2, 6.39, 30.88], [-4.12, 8.13, 31.16], [-3.29, 10.2, 30.9], [-2.31, 5.88, 30.59], [-5.57, 4.16, 30.72]], "largest_force_eV_per_A": 0.03}, "notes_on_the_results": {"warnings": ["Spin–orbit coupling may close or invert PbSe's gap, so its edges may be out by a few tenths of an eV.", "Alone, the slab of Lu₂WO₆ has rearranged, moving an atom of O by 3.0 Å. Its bare levels are that slab's, and the work is measured against it.", "The joined cell is the search's own, and wasn't started again from the lower bare film, so it may not be the lowest. A lower one would have a higher work, and could have another line-up and dipole.", "The comparison with measurements had each search's own bare slabs and joined cell, so it doesn't test a work that is found this way.", "The comparison with measurements had no search of the whole zone, and took every spin–orbit shift from r²SCAN, so it doesn't test how the edges of PbSe are found here."], "why_null": "Values of lattice_lengths_A and fit that aren't known to be sound are left out."}, "run_times": ["structure search with the learned potential PET-MAD and D3 (210 atoms): 727 s on 16 vCPUs (AMD EPYC).", "r²SCAN+rVV10 potentials and edges of a bulk crystal in our DFT code (2 atoms): 4 s on 16 vCPUs (AMD EPYC).", "HSE06 band edges of a bulk crystal in our DFT code (2 atoms): 6 s on 16 vCPUs (AMD EPYC).", "r²SCAN+rVV10 potentials and edges of a bulk crystal in our DFT code (36 atoms): 31 s on 16 vCPUs (AMD EPYC).", "HSE06 band edges of a bulk crystal in our DFT code (36 atoms): 98 s on 60 vCPUs (AMD EPYC).", "r²SCAN+rVV10 relaxation of a slab in our DFT code, 7 runs (144 to 210 atoms): 457 to 6,990 s each on 16 vCPUs (Intel Xeon).", "r²SCAN+rVV10 single point of a slab in our DFT code, 4 runs (144 to 210 atoms): 453 to 9,535 s each on 16 vCPUs (Intel Xeon).", "r²SCAN+rVV10 relaxation of a slab in our DFT code (66 atoms): 41 s on 16 vCPUs (Intel Xeon).", "r²SCAN+rVV10 single point of a slab in our DFT code (66 atoms): 104 s on 16 vCPUs (Intel Xeon).", "r²SCAN+rVV10 relaxation of the film that starts from the table's slab in our DFT code (144 atoms): 608 s on 16 vCPUs (Intel Xeon).", "r²SCAN+rVV10 single point of the film that starts from the table's slab in our DFT code (144 atoms): 822 s on 16 vCPUs (Intel Xeon).", "HSE06 band edges of PbSe, at listed points and over the zone, in our DFT code (2 atoms): 9 s on 16 vCPUs (Intel Xeon).", "HSE06 band edges of PbSe over the zone, without and with spin–orbit coupling, each started from r²SCAN, in our DFT code (2 atoms): 41 s on 16 vCPUs (Intel Xeon).", "HSE06 band edges of Lu₂WO₆, at listed points and over the zone, in our DFT code (36 atoms): 32 s on 16 vCPUs (AMD EPYC)."]}